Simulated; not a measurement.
{"formula": "Rh2RuO6", "space_group": "P4_2/mnm", "property": "orbital make-up of the electronic states", "method": {"name": "r²SCAN, with Löwdin's projections of the states", "program": "our DFT code", "known_error": "In our tests on 61 crystals, our DFT code and VASP agreed within 0.05 eV on a centre and 1 point on a share nine times in ten, but another choice of orbitals often changes a share by 10 to 60% of itself, and typically moves a centre by 0.1 eV, or by 0.3 for an early metal's d and 0.7 for a metal's p."}, "notes": ["Our DFT code projects the states on free atoms' orbitals, made orthogonal by Löwdin's method, and our own script averages over energy, so counts and shares are approximate.", "A shell's centre is the mean energy of the middle 80% of its filled states, over all its element's atoms, and its marks are the means around their 10% and 90% points. Its count includes its share of the bonds, so a formally empty shell has one too.", "What a shell has below the lowest energy that is counted, as in the 2s bands of N, O and F, is left out, so its count can be short.", "Energies are from the Fermi level, and states are counted down to −12 eV. A shell may have gaps between its marks, so its centre is a mean and needn't be a level. Weight in a distant band can pull a mark far out, and the centre too.", "Densities of states are of both spins, and are converged to about 5%, except beside narrow peaks and in dips. Those at the Fermi level are averaged over about 0.1 eV, so beside a steep edge they take in its tail.", "The rest of the states lies in shells that aren't named, such as most elements' outer s, or in no orbital, as between the atoms. Most metals' empty p shells aren't projected on, so their neighbours' counts and shares take in part of that weight.", "The remaining notes are on the crystal's structure and ground state.", "Without a U, r²SCAN can turn an insulating oxide or halide with moments into a metal.", "r²SCAN can give a metal moments that are too large, or that the real one lacks, and can choose the wrong order."], "caution": "The crystal's structure or ground state is in some doubt; see the notes after the results.", "structure": {"cell": {"a": 4.487, "c": 9.278}, "sites": [["Rh", "4e", 0, 0, 0.333], ["Ru", "2a", 0, 0, 0], ["O", "4f", 0.3015, 0.3015, 0], ["O", "8j", 0.3088, 0.3088, 0.3352]], "relaxed_in": "r²SCAN", "starting_structure": "a guess, made by putting other elements into another crystal's structure, and relaxing or resizing it with learned potentials"}, "values": {"filled_shells": {"Rh 4d": {"electrons_per_atom": 7.0, "centre_eV": -3.36, "lower_mark_eV": -7.3, "upper_mark_eV": -0.8}, "Ru 4d": {"electrons_per_atom": 5.8, "centre_eV": -3.69, "lower_mark_eV": -7.5, "upper_mark_eV": -0.5}, "O 2p": {"electrons_per_atom": 4.8, "centre_eV": -4.71, "lower_mark_eV": -7.4, "upper_mark_eV": -1.5}}, "states_at_the_fermi_level_per_eV_per_atom": 0.35, "mean_states_per_eV_per_atom_in_ranges_from_the_fermi_level": {"−1.5 to 0 eV": 0.7, "−0.3 to 0 eV": 0.51, "0 to 0.3 eV": 0.27, "0 to 1.5 eV": 0.33}, "shares_at_the_fermi_level_percent": {"O 2p": 44, "Rh 4d": 37, "Ru 4d": 17, "the rest": 2}, "states_at_the_fermi_level_per_eV_per_atom_of_its_element": {"Rh 4d": 0.6, "Ru 4d": 0.53, "O 2p": 0.23}}, "ground_state": {"method": "r²SCAN", "program": "our DFT code", "energy_above_hull_meV_per_atom": 0, "magnetic_order": "ferrimagnetic", "kind_of_order_is_decided_in_this_method": false}, "notes_on_the_results": {"notes": ["Within 1.5 eV of the Fermi level the density of states, per eV and atom and averaged over about 0.1 eV, is highest (1.24) at the lower end of that range. Within 1.5 eV of the Fermi level it is lowest (0.051) at +1.20 eV.", "The remaining notes are on the crystal's structure and ground state.", "The magnetic order is undecided, since the lowest states are too close to rank with confidence."]}, "run_times": {"this_property": ["Our DFT code, r²SCAN single point with density of states, 2 runs (18 atoms, 1,575-point k-mesh for the density of states, spin-polarised): 64 s (864 k-points) and 70 s (256 k-points) on 16 vCPUs (AMD EPYC)."]}}